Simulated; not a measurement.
{"material": "C2/m Hf₂Te(100) on Fd-3m Y₂Ti₂O₇(110)", "family": "metals on semiconductors and insulators", "design": {"substrate": "Y2Ti2O7", "film": "Hf2Te", "fit": 1}, "method": "One abrupt interface between two stoichiometric slabs in vacuum, at 0 K, with the film strained to the substrate. Indices are on the axes of each space group's standard setting. Each crystal was relaxed beforehand in r²SCAN+rVV10 in VASP. The learned potential PET-MAD ranked its faces and endings, and with D3 chose the arrangement, and but for magnetic metals and some other magnets set the film's thinning and inner displacements and each slab's far face, which DFT holds as they are. r²SCAN+rVV10 in our DFT code (PAW, 480 eV, dipole correction) relaxed up to 6 Å on each side of the interface, and the same atoms of each slab alone, for up to three pairs of endings. The values are those of the pair with the highest work of separation less the cost of its two cuts, which is the potential's less what the bare slabs gain in DFT. Band edges are those of the unstrained bulk crystals in HSE06, plus any spin–orbit shift from r²SCAN in VASP, lined up by the atoms' potentials in each slab's middle, and followed to the interface along any field there.", "check_against_measurements": {"summary": "The barriers were compared with published measurements on 249 pairs, whatever face was measured and with a pair's two barriers related by its measured gap, and were 0.45 eV off for electrons and 0.53 for holes (root mean square), with the largest misses on wide gaps. Their differences between two substrates under one metal beat predicting none, though for electrons only narrowly without the gaps of over 5 eV, but those between two metals on one substrate didn't: they were 0.44 eV off against 0.38, though 70% of those measured at 0.2 eV or more had the right sign. The works were compared with those of 62 pairs, mostly from liquid drops on ceramics or glass and then raised by 28% (the median by which the solid metals' calculated surface energies exceed their liquids' measured surface tensions), and were 0.76 J/m² too high on average, most of all on nitrides, SiC and diamond, and their differences were worse than predicting none (1.04 against 0.54 J/m²). The dipole is unchecked. Where two metals' barriers were calculated to differ by 0.65 eV or more, the measured difference was typically a third of that, so a ranking of metals is the calculation's, and may not hold in real contacts. The 25 electron barriers that were calculated at 0.6 eV or less, with 1.5 eV or more for holes, were 0.5 eV too low on average. About a fifth of the library was added after this comparison: most of its magnets, ordered alloys and semimetals, every crystal of over 24 atoms, and those with Pr, Nd or a noble gas. Eleven electron barriers with those metals, seven of them Cr's, were then 0.77 eV off, or 0.43 without Cr on BN, which was 2.2 eV too low. Three more were stopped unfinished.", "properties": {"electron barrier": {"bar": "missed, with an error in a change of substrate of 0.63 eV, against a bar of 0.40 and 1.31 for predicting no change", "least_change_taken_as_resolved": "0.65 eV"}, "hole barrier": {"bar": "missed, with an error in a change of substrate of 0.80 eV, against a bar of 0.40 and 1.71 for predicting no change", "least_change_taken_as_resolved": "0.8 eV"}}, "failed": {"a barrier's change between two metals on one substrate": "an error of 0.44 eV, against a bar of 0.40 and 0.38 for predicting no change", "work of separation": "an error in a change of 1.04 J/m², against a bar of 0.45 and 0.54 for predicting no change"}}, "known_limit": "Against measurements of liquid metals on crystals with a gap, this method's works of separation did worse than predicting no change. They are those of ideal, clean faces, and can be many times the measured ones, above all on diamond, SiC and nitrides. Our DFT code often warns that a k-mesh, which is shifted off Γ, lacks the crystal's symmetry. For 107 bulk crystals with that warning, the HSE06 gaps were within 0.1 eV of VASP's. Its effect on the slabs is untested.", "warnings": ["Nothing tests how far the two crystals would react in time, or whether this interface could be grown. Other faces, endings or oxygen contents can give very different values."], "caution": "Some of these results are doubtful; see the notes after them.", "substrate": {"formula": "Y2Ti2O7", "space_group": "Fd-3m", "lattice_lengths_A": [10.079, 10.079, 10.079], "face": "(110)", "cells_in_the_ending": 1, "outer_planes_before_relaxing": "O₂, YTi at 0.3 Å, O₂ at 0.6 Å, Y₂Ti₂O₆ at 2.1 Å (the cut goes through a plane of O₄, and leaves it partly filled, with O₂)", "on_the_relaxed_bare_face": "each element's outermost atom lies at a depth of 0.0 Å for O, 0.3 Å for Y and 0.3 Å for Ti", "hse06_gap_eV": 4.5, "r2scan_rvv10_gap_without_spin_orbit_coupling_eV": 3.29, "spin_orbit_coupling_included": true, "bare_ionisation_energy_eV": 7.03, "bare_electron_affinity_eV": 2.53}, "film": {"formula": "Hf2Te", "space_group": "C2/m", "lattice_lengths_A": [15.157, 3.735, 10.036], "face": "(100)", "cells_in_the_ending": 1, "outer_planes_before_relaxing": "Hf₂Te, Te at 0.8 Å, Hf at 2.1 Å, Hf₂ at 2.5 Å", "on_the_relaxed_bare_face": "each element's outermost atom lies at a depth of 0.0 Å for Te and 0.3 Å for Hf", "note": "The lattice lengths are the unstrained crystal's, and the bare levels the strained film's.", "bare_work_function_eV": 4.14}, "fit": "2 cells of Hf₂Te(100) on 1 of Y₂Ti₂O₇(110), with [010] along [1-10], in 71.8 Å² and 180 atoms; the film is strained by +0.4% and −4.6% in the plane and +1.8% along its normal", "values": {"electron_barrier_eV": 0.52, "hole_barrier_eV": 3.98, "work_of_separation_J_per_m2": 1.39, "shortest_distance_across_A": 2.2, "interface_dipole_eV": 1.08}, "standard_errors": {"electron_barrier_eV": 0.2, "hole_barrier_eV": 0.2, "interface_dipole_eV": 0.2}, "definitions": {"electron_barrier_eV": "The substrate's conduction edge less the Fermi level.", "hole_barrier_eV": "The Fermi level less the substrate's valence edge.", "work_of_separation_J_per_m2": "The energy to part the interface into two relaxed slabs, with the film still strained.", "shortest_distance_across_A": "The shortest distance between an atom of the substrate and one of the film.", "interface_dipole_eV": "How far joining raises the film's levels against the substrate's, from where a common vacuum level puts them.", "standard_errors": "Rough allowances for tied endings, a field in a slab, charge in r²SCAN's bands or a semimetal's gap on the k-mesh. They aren't statistical, and leave out the method's own error."}, "search": ["the learned potential PET-MAD, with D3's dispersion, relaxed 32 placings, and has a work of separation of 1.61 J/m² for this one", "Y₂Ti₂O₇ ends, before relaxing and in one cell of its face, in O₂, YTi at 0.3 Å, O₂ at 0.6 Å, Y₂Ti₂O₆ at 2.1 Å (the cut goes through a plane of O₄, and leaves it partly filled, with O₂)", "Hf₂Te ends, before relaxing and in one cell of its face, in Hf₂Te, Te at 0.8 Å, Hf at 2.1 Å, Hf₂ at 2.5 Å"], "other_endings": [], "bonding": "shortest distance across 2.20 Å (Hf–O, the film's atom first); contacts within 1.17 times their covalent radii and 0.7 Å of both atoms' shortest: Hf–O 11.1 per nm² at 2.20–2.30 Å, Hf–Ti 1.4 per nm² at 2.94 Å, Te–Y 1.4 per nm² at 3.74 Å", "structure": {"cell_A": [[7.127, 0.0, 0.0], [0.0, 10.079, 0.0], [0.0, 0.0, 50.4]], "symbols": "O O Y Ti O O Y Y Ti Ti O O O O O O O O O O Y Y Ti Ti O O O O Y Y Ti Ti O O O O O O O O O O Y Y Ti Ti O O O O Y Y Ti Ti O O O O O O O O O O Y Y Ti Ti O O O O Y Y Ti Ti O O O O O O O O O O Y Y Ti Ti O O O O Y Y Ti Ti O O O O O O O O O O Y Y Ti Ti O O O O Y Y Ti Ti O O O O O O O O Y Ti O O Te Hf Hf Te Hf Hf Hf Hf Te Hf Hf Te Te Hf Hf Te Hf Hf Hf Hf Te Hf Hf Te Te Hf Hf Te Hf Hf Hf Hf Te Hf Hf Te Te Hf Hf Te Hf Hf Hf Hf Te Hf Hf Te", "substrate_atoms": 132, "positions_from_the_learned_potential_A": [[2.0, 2.58, 6.88], [5.12, 2.58, 6.87], [7.13, 4.03, 7.2], [3.56, 3.56, 7.23], [4.97, 5.07, 7.41], [2.16, 5.07, 7.41], [5.33, 1.36, 8.85], [1.79, 1.36, 8.85], [5.26, 6.15, 8.9], [1.87, 6.15, 8.9], [7.13, 2.78, 8.89], [3.56, 0.15, 8.82], [3.56, 7.02, 8.81], [0.0, 5.93, 8.5], [3.56, 3.02, 8.95], [7.13, 9.93, 8.77], [5.13, 5.03, 10.33], [5.68, 7.64, 10.16], [1.45, 7.65, 10.16], [2.0, 5.03, 10.33], [3.56, 8.76, 10.35], [0.0, 3.65, 10.85], [3.56, 3.73, 10.81], [7.13, 8.95, 10.33], [2.12, 2.55, 11.01], [1.44, 0.04, 10.96], [5.68, 0.04, 10.96], [5.01, 2.55, 11.01], [1.72, 6.45, 12.41], [5.4, 6.45, 12.41], [1.8, 1.18, 12.44], [5.35, 1.18, 12.44], [3.56, 7.64, 12.35], [7.13, 5.1, 12.46], [0.0, 2.08, 12.46], [3.57, 0.52, 12.47], [7.13, 8.04, 12.41], [3.56, 4.65, 12.4], [1.46, 0.0, 13.89], [2.1, 2.52, 13.89], [5.02, 2.52, 13.89], [5.67, 0.0, 13.89], [7.13, 3.78, 14.21], [3.56, 8.82, 14.21], [0.0, 8.82, 14.21], [3.56, 3.78, 14.21], [5.67, 7.56, 14.53], [5.02, 5.04, 14.53], [2.1, 5.04, 14.53], [1.46, 7.56, 14.53], [5.35, 1.26, 15.99], [1.78, 1.26, 15.99], [5.35, 6.3, 15.99], [1.78, 6.3, 15.99], [7.13, 2.52, 15.99], [3.56, 0.0, 15.99], [3.56, 7.11, 15.99], [0.0, 5.49, 15.99], [3.56, 2.97, 15.99], [0.0, 9.63, 15.99], [5.02, 5.04, 17.45], [5.67, 7.56, 17.45], [1.46, 7.56, 17.45], [2.1, 5.04, 17.45], [3.56, 8.82, 17.77], [0.0, 3.78, 17.77], [3.56, 3.78, 17.77], [0.0, 8.82, 17.77], [2.1, 2.52, 18.09], [1.46, 0.0, 18.09], [5.67, 0.0, 18.09], [5.02, 2.52, 18.09], [1.78, 6.3, 19.55], [5.35, 6.3, 19.55], [1.78, 1.26, 19.55], [5.35, 1.26, 19.55], [3.56, 7.56, 19.55], [0.0, 5.04, 19.55], [0.0, 2.07, 19.55], [3.56, 0.45, 19.55], [0.0, 8.01, 19.55], [3.56, 4.59, 19.55], [1.46, 0.0, 21.01], [2.1, 2.52, 21.01], [5.02, 2.52, 21.01], [5.67, 0.0, 21.01], [0.0, 3.78, 21.34], [3.56, 8.82, 21.34], [0.0, 8.82, 21.34], [3.56, 3.78, 21.34], [5.67, 7.56, 21.66], [5.02, 5.04, 21.66], [2.1, 5.04, 21.66], [1.46, 7.56, 21.66], [5.3, 1.35, 23.0], [1.83, 1.36, 23.01], [5.36, 6.25, 23.03], [1.76, 6.25, 23.03], [0.0, 2.54, 23.15], [3.56, 0.02, 23.13], [3.56, 7.1, 23.11], [0.0, 5.51, 23.1], [3.56, 2.98, 23.14], [7.12, 9.66, 23.25], [5.02, 5.04, 24.58], [5.69, 7.54, 24.6], [1.44, 7.54, 24.6], [2.1, 5.04, 24.58], [3.57, 8.64, 24.73], [0.01, 3.69, 25.06], [3.56, 3.88, 25.08], [0.0, 8.75, 24.88], [2.06, 2.53, 25.26], [1.61, 9.96, 25.4], [5.52, 9.96, 25.41], [5.06, 2.54, 25.26], [1.78, 6.26, 26.5], [5.35, 6.25, 26.5], [1.72, 1.23, 26.58], [5.41, 1.24, 26.58], [3.57, 7.66, 26.69], [0.0, 5.08, 26.69], [7.13, 2.0, 26.77], [3.56, 1.11, 27.07], [0.0, 7.87, 26.84], [3.57, 4.77, 26.71], [1.47, 0.1, 28.3], [5.64, 0.16, 28.32], [3.57, 9.23, 28.18], [7.08, 9.03, 28.33], [5.31, 7.89, 29.38], [2.02, 7.86, 29.41], [0.05, 5.96, 43.53], [1.83, 8.24, 43.38], [0.04, 0.49, 43.26], [1.83, 2.7, 42.76], [1.83, 5.24, 41.39], [0.05, 7.8, 40.95], [1.83, 0.14, 40.87], [0.05, 2.68, 40.47], [0.05, 5.24, 39.11], [1.83, 7.4, 38.41], [0.05, 9.76, 38.42], [1.83, 1.99, 38.32], [5.39, 5.89, 35.81], [0.05, 8.2, 35.72], [5.39, 0.48, 35.72], [0.04, 2.63, 34.98], [0.05, 5.2, 33.66], [5.41, 7.73, 33.28], [0.05, 0.1, 33.17], [1.85, 2.65, 32.74], [1.83, 5.2, 31.35], [0.05, 7.38, 30.71], [1.73, 9.79, 30.59], [0.04, 2.03, 30.63], [3.61, 5.96, 43.53], [5.39, 8.24, 43.38], [3.61, 0.49, 43.26], [5.39, 2.7, 42.76], [5.39, 5.24, 41.39], [3.61, 7.8, 40.95], [5.39, 0.14, 40.87], [3.61, 2.68, 40.47], [3.61, 5.24, 39.11], [5.39, 7.4, 38.41], [3.61, 9.76, 38.42], [5.39, 1.99, 38.32], [1.83, 5.89, 35.81], [3.61, 8.2, 35.72], [1.83, 0.48, 35.72], [3.61, 2.62, 35.0], [3.61, 5.2, 33.66], [1.81, 7.73, 33.28], [3.6, 0.06, 33.12], [5.36, 2.64, 32.74], [5.4, 5.2, 31.35], [3.62, 7.4, 30.78], [5.46, 9.8, 30.62], [3.59, 1.92, 30.56]], "relaxed_positions_A": [[2.0, 2.58, 6.88], [5.12, 2.58, 6.87], [7.13, 4.03, 7.2], [3.56, 3.56, 7.23], [4.97, 5.07, 7.41], [2.16, 5.07, 7.41], [5.33, 1.36, 8.85], [1.79, 1.36, 8.85], [5.26, 6.15, 8.9], [1.87, 6.15, 8.9], [7.13, 2.78, 8.89], [3.56, 0.15, 8.82], [3.56, 7.02, 8.81], [0.0, 5.93, 8.5], [3.56, 3.02, 8.95], [7.13, 9.93, 8.77], [5.13, 5.03, 10.33], [5.68, 7.64, 10.16], [1.45, 7.65, 10.16], [2.0, 5.03, 10.33], [3.56, 8.76, 10.35], [0.0, 3.65, 10.85], [3.56, 3.73, 10.81], [7.13, 8.95, 10.33], [2.12, 2.55, 11.01], [1.44, 0.04, 10.96], [5.68, 0.04, 10.96], [5.01, 2.55, 11.01], [1.72, 6.45, 12.41], [5.4, 6.45, 12.41], [1.8, 1.18, 12.44], [5.35, 1.18, 12.44], [3.56, 7.64, 12.35], [7.13, 5.1, 12.46], [0.0, 2.08, 12.46], [3.57, 0.52, 12.47], [7.13, 8.04, 12.41], [3.56, 4.65, 12.4], [1.46, 0.0, 13.89], [2.1, 2.52, 13.89], [5.02, 2.52, 13.89], [5.67, 0.0, 13.89], [7.13, 3.78, 14.21], [3.56, 8.82, 14.21], [0.0, 8.82, 14.21], [3.56, 3.78, 14.21], [5.67, 7.56, 14.53], [5.02, 5.04, 14.53], [2.1, 5.04, 14.53], [1.46, 7.56, 14.53], [5.35, 1.26, 15.99], [1.78, 1.26, 15.99], [5.35, 6.3, 15.99], [1.78, 6.3, 15.99], [7.13, 2.52, 15.99], [3.56, 0.0, 15.99], [3.56, 7.11, 15.99], [0.0, 5.49, 15.99], [3.56, 2.97, 15.99], [0.0, 9.63, 15.99], [5.02, 5.04, 17.45], [5.67, 7.56, 17.45], [1.46, 7.56, 17.45], [2.1, 5.04, 17.45], [3.56, 8.82, 17.77], [0.0, 3.78, 17.77], [3.56, 3.78, 17.77], [0.0, 8.82, 17.77], [2.1, 2.52, 18.09], [1.46, 0.0, 18.09], [5.67, 0.0, 18.09], [5.02, 2.52, 18.09], [1.78, 6.3, 19.55], [5.35, 6.3, 19.55], [1.78, 1.26, 19.55], [5.35, 1.26, 19.55], [3.56, 7.56, 19.55], [0.0, 5.04, 19.55], [0.0, 2.07, 19.55], [3.56, 0.45, 19.55], [0.0, 8.01, 19.55], [3.56, 4.59, 19.55], [1.46, 0.0, 21.01], [2.1, 2.52, 21.01], [5.02, 2.52, 21.01], [5.67, 0.0, 21.01], [0.0, 3.78, 21.34], [3.56, 8.82, 21.34], [0.0, 8.82, 21.34], [3.56, 3.78, 21.34], [5.67, 7.56, 21.66], [5.02, 5.04, 21.66], [2.1, 5.04, 21.66], [1.46, 7.56, 21.66], [5.31, 1.32, 23.06], [1.82, 1.32, 23.07], [5.37, 6.27, 23.09], [1.75, 6.28, 23.09], [-0.0, 2.53, 23.12], [3.56, 0.01, 23.06], [3.56, 7.11, 23.1], [0.0, 5.52, 23.08], [3.56, 2.98, 23.12], [7.13, 9.61, 23.17], [5.01, 5.02, 24.54], [5.69, 7.52, 24.6], [1.43, 7.52, 24.6], [2.11, 5.02, 24.54], [3.56, 8.67, 24.72], [0.0, 3.69, 25.04], [3.56, 3.78, 25.06], [-0.0, 8.87, 24.99], [2.05, 2.52, 25.22], [1.64, 10.01, 25.12], [5.48, 10.01, 25.12], [5.07, 2.53, 25.22], [1.79, 6.22, 26.46], [5.34, 6.21, 26.46], [1.62, 1.13, 26.52], [5.5, 1.14, 26.51], [3.57, 7.65, 26.68], [0.0, 5.09, 26.65], [7.13, 2.11, 26.69], [3.56, 0.84, 26.77], [0.0, 7.85, 26.85], [3.56, 4.73, 26.67], [1.52, 0.21, 28.28], [5.59, 0.26, 28.29], [3.57, 9.24, 28.16], [7.09, 9.17, 28.17], [5.32, 8.06, 29.38], [1.91, 8.04, 29.42], [0.02, 6.16, 43.48], [1.8, 8.44, 43.33], [0.02, 0.69, 43.21], [1.8, 2.9, 42.72], [1.8, 5.44, 41.34], [0.02, 8.0, 40.9], [1.8, 0.34, 40.82], [0.02, 2.88, 40.42], [0.02, 5.44, 39.06], [1.8, 7.6, 38.37], [0.02, 9.96, 38.37], [1.8, 2.19, 38.27], [5.37, 6.09, 35.76], [0.02, 8.4, 35.67], [5.36, 0.68, 35.67], [0.02, 2.84, 34.94], [0.02, 5.43, 33.57], [5.38, 7.94, 33.24], [0.03, 0.36, 33.11], [1.87, 2.86, 32.69], [1.8, 5.38, 31.25], [0.03, 7.59, 30.65], [1.7, 10.01, 30.56], [0.02, 2.25, 30.55], [3.59, 6.16, 43.48], [5.37, 8.44, 43.33], [3.58, 0.69, 43.21], [5.36, 2.9, 42.72], [5.37, 5.44, 41.34], [3.58, 8.0, 40.9], [5.37, 0.34, 40.82], [3.58, 2.88, 40.42], [3.59, 5.44, 39.06], [5.37, 7.6, 38.37], [3.59, 9.96, 38.37], [5.37, 2.19, 38.27], [1.81, 6.09, 35.76], [3.59, 8.4, 35.67], [1.8, 0.68, 35.67], [3.58, 2.84, 35.01], [3.59, 5.42, 33.58], [1.79, 7.94, 33.24], [3.57, 0.29, 33.05], [5.29, 2.86, 32.69], [5.37, 5.38, 31.25], [3.59, 7.61, 30.78], [5.45, 10.01, 30.57], [3.57, 2.13, 30.43]], "largest_force_eV_per_A": 0.059}, "notes_on_the_results": {"warnings": ["Y₂Ti₂O₇'s bare levels, and so the dipole, are those of its partly filled plane, and may be far from a real surface's. So may the line-up, where the crystals hardly bond.", "The Fermi level has reached r²SCAN's own conduction band, whose carriers hold it back, so the barriers are less sure. The edges are read just behind the relaxed atoms.", "The crystals have begun to react or mix, and the values include that. These atoms have lost at least half of their shortest bonds to their own crystal, and are bonded to the other: 1 O of Y₂Ti₂O₇ (from Ti to Hf)."]}, "run_times": ["structure search with the learned potential PET-MAD and D3 (180 atoms): 566 s on 16 vCPUs (AMD EPYC).", "r²SCAN+rVV10 potentials and edges of a bulk crystal in our DFT code (22 atoms): 8 s on 16 vCPUs (AMD EPYC).", "HSE06 band edges of a bulk crystal in our DFT code (22 atoms): 8 s on 60 vCPUs (AMD EPYC).", "r²SCAN+rVV10 relaxation of a slab in our DFT code, 3 runs (48 to 180 atoms): 77 to 1,073 s each on 16 vCPUs (AMD EPYC, Intel Xeon).", "r²SCAN+rVV10 single point of a slab in our DFT code (180 atoms): 392 s on 60 vCPUs (AMD EPYC).", "r²SCAN+rVV10 single point of a slab in our DFT code, 2 runs (48 to 132 atoms): 112 to 201 s each on 16 vCPUs (AMD EPYC)."]}